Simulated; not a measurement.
{"formula": "Ca2La3Sb3O14", "space_group": "R-3m", "property": "infrared spectrum", "method": {"name": "r²SCAN, from the harmonic vibrations at Γ and the Born charges", "program": "dft", "known_error": "In our tests of r²SCAN on 200 measured infrared and Raman lines of 41 crystals, half of the frequencies were within 1.6% and nine in ten within 7%, soft ones worst, but no intensity was compared with a measurement."}, "notes": ["By symmetry, the optical modes are 5A1g + 7Eg, seen in Raman spectra alone; 10A2u + 14Eu, seen in infrared spectra alone; and 4A1u + 2A2g, seen in neither.", "Only a few kinds of bond are examined in naming a mode's motion, so it may also stretch others.", "The lines are at their harmonic, transverse frequencies. Stability away from Γ wasn't calculated. Intensities are areas, averaged over directions and for a mole of the formula as it's written. A relative one has the largest as 100, and is null where symmetry forbids the line. Brackets give the direction of the field that is absorbed. Only the main shares of the kinetic energy are given.", "The values leave out spin–orbit coupling.", "The remaining notes are on the crystal's structure and ground state.", "The gap in r²SCAN is typically 20 to 30% too narrow, by our tests."], "structure": {"cell": {"a": 7.602, "c": 18.312}, "sites": [["Ca", "3a", 0, 0, 0], ["Ca", "3b", 0, 0, 0.5], ["La", "9d", 0.5, 0, 0.5], ["Sb", "9e", 0.5, 0, 0], ["O", "6c", 0, 0, 0.1214], ["O", "18h", 0.1328, 0.8672, 0.6814], ["O", "18h", 0.1532, 0.8468, 0.4393]], "relaxed_in": "r²SCAN", "starting_structure": "a guess, made by putting other elements into another crystal's structure, and relaxing or resizing it with learned potentials"}, "values": {"infrared_active_lines": 24, "strongest_line_cm-1": 315, "its_intensity_km_per_mol": 5771, "total_intensity_km_per_mol": 17786, "highest_polar_longitudinal_frequency_cm-1": 723, "lines": [{"frequency_cm-1": 58, "symmetry": "Eu (⊥ c)", "relative_intensity": 0, "raman_active": false, "kinetic_energy": "La 67%, Ca 27%"}, {"frequency_cm-1": 85, "symmetry": "A1u", "relative_intensity": null, "raman_active": false, "kinetic_energy": "La 87%"}, {"frequency_cm-1": 103, "symmetry": "A2u (∥ c)", "relative_intensity": 4, "raman_active": false, "kinetic_energy": "La 43%, Sb 20%, Ca 19%"}, {"frequency_cm-1": 109, "symmetry": "Eu (⊥ c)", "relative_intensity": 2, "raman_active": false, "kinetic_energy": "La 51%, Sb 39%"}, {"frequency_cm-1": 116, "symmetry": "Eu (⊥ c)", "relative_intensity": 1, "raman_active": false, "kinetic_energy": "Ca 44%, La 38%"}, {"frequency_cm-1": 147, "symmetry": "Eu (⊥ c)", "relative_intensity": 5, "raman_active": false, "kinetic_energy": "La 63%, Ca 27%"}, {"frequency_cm-1": 157, "symmetry": "A1u", "relative_intensity": null, "raman_active": false, "kinetic_energy": "Sb 80%"}, {"frequency_cm-1": 175, "symmetry": "Eu (⊥ c)", "relative_intensity": 0, "raman_active": false, "kinetic_energy": "Sb 59%, O 25%"}, {"frequency_cm-1": 176, "symmetry": "A2u (∥ c)", "relative_intensity": 12, "raman_active": false, "kinetic_energy": "La 52%, O 24%, Ca 23%"}, {"frequency_cm-1": 194, "symmetry": "Eu (⊥ c)", "relative_intensity": 6, "raman_active": false, "kinetic_energy": "Sb 50%, O 32%, La 16%"}, {"frequency_cm-1": 200, "symmetry": "Eg", "relative_intensity": null, "raman_active": true, "kinetic_energy": "O 100%"}, {"frequency_cm-1": 200, "symmetry": "A2u (∥ c)", "relative_intensity": 7, "raman_active": false, "kinetic_energy": "Ca 44%, O 21%, Sb 20%"}, {"frequency_cm-1": 225, "symmetry": "A1g", "relative_intensity": null, "raman_active": true, "kinetic_energy": "O 100%"}, {"frequency_cm-1": 243, "symmetry": "Eu (⊥ c)", "relative_intensity": 22, "raman_active": false, "kinetic_energy": "O 46%, Ca 34%"}, {"frequency_cm-1": 282, "symmetry": "A2u (∥ c)", "relative_intensity": 0, "raman_active": false, "kinetic_energy": "Sb 48%, Ca 28%, O 20%"}, {"frequency_cm-1": 294, "symmetry": "A1u", "relative_intensity": null, "raman_active": false, "kinetic_energy": "O 90%"}, {"frequency_cm-1": 295, "symmetry": "Eg", "relative_intensity": null, "raman_active": true, "kinetic_energy": "O 100%"}, {"frequency_cm-1": 299, "symmetry": "Eu (⊥ c)", "relative_intensity": 2, "raman_active": false, "kinetic_energy": "O 87%"}, {"frequency_cm-1": 304, "symmetry": "A2u (∥ c)", "relative_intensity": 0, "raman_active": false, "kinetic_energy": "O 79%"}, {"frequency_cm-1": 310, "symmetry": "A2u (∥ c)", "relative_intensity": 0, "raman_active": false, "kinetic_energy": "La 38%, Ca 32%, O 18%"}, {"frequency_cm-1": 315, "symmetry": "Eu (⊥ c)", "relative_intensity": 100, "raman_active": false, "kinetic_energy": "O 84%"}, {"frequency_cm-1": 315, "symmetry": "A2g", "relative_intensity": null, "raman_active": false, "kinetic_energy": "O 100%"}, {"frequency_cm-1": 346, "symmetry": "Eu (⊥ c)", "relative_intensity": 0, "raman_active": false, "kinetic_energy": "O 79%"}, {"frequency_cm-1": 353, "symmetry": "Eg", "relative_intensity": null, "raman_active": true, "kinetic_energy": "O 100%"}, {"frequency_cm-1": 369, "symmetry": "Eu (⊥ c)", "relative_intensity": 31, "raman_active": false, "kinetic_energy": "O 64%, Ca 27%"}, {"frequency_cm-1": 386, "symmetry": "Eg", "relative_intensity": null, "raman_active": true, "kinetic_energy": "O 100%"}, {"frequency_cm-1": 392, "symmetry": "A2u (∥ c)", "relative_intensity": 26, "raman_active": false, "kinetic_energy": "O 48%, Sb 27%, Ca 23%"}, {"frequency_cm-1": 395, "symmetry": "A1g", "relative_intensity": null, "raman_active": true, "kinetic_energy": "O 100%"}, {"frequency_cm-1": 415, "symmetry": "Eu (⊥ c)", "relative_intensity": 9, "raman_active": false, "kinetic_energy": "O 55%, Sb 40%"}, {"frequency_cm-1": 425, "symmetry": "A2u (∥ c)", "relative_intensity": 2, "raman_active": false, "kinetic_energy": "O 79%"}, {"frequency_cm-1": 444, "symmetry": "A2u (∥ c)", "relative_intensity": 2, "raman_active": false, "kinetic_energy": "O 84%"}, {"frequency_cm-1": 468, "symmetry": "A1g", "relative_intensity": null, "raman_active": true, "kinetic_energy": "O 100%"}, {"frequency_cm-1": 494, "symmetry": "Eg", "relative_intensity": null, "raman_active": true, "kinetic_energy": "O 100%"}, {"frequency_cm-1": 494, "symmetry": "A1g", "relative_intensity": null, "raman_active": true, "kinetic_energy": "O 100%"}, {"frequency_cm-1": 544, "symmetry": "A2g", "relative_intensity": null, "raman_active": false, "kinetic_energy": "O 100%", "motion": "stretches Sb–O"}, {"frequency_cm-1": 565, "symmetry": "Eg", "relative_intensity": null, "raman_active": true, "kinetic_energy": "O 100%", "motion": "stretches Sb–O"}, {"frequency_cm-1": 611, "symmetry": "Eu (⊥ c)", "relative_intensity": 31, "raman_active": false, "kinetic_energy": "O 93%", "motion": "stretches Sb–O"}, {"frequency_cm-1": 623, "symmetry": "A2u (∥ c)", "relative_intensity": 37, "raman_active": false, "kinetic_energy": "O 88%", "motion": "stretches Sb–O"}, {"frequency_cm-1": 657, "symmetry": "Eu (⊥ c)", "relative_intensity": 6, "raman_active": false, "kinetic_energy": "O 91%", "motion": "stretches Sb–O"}, {"frequency_cm-1": 684, "symmetry": "A1u", "relative_intensity": null, "raman_active": false, "kinetic_energy": "O 97%", "motion": "stretches Sb–O"}, {"frequency_cm-1": 687, "symmetry": "A1g", "relative_intensity": null, "raman_active": true, "kinetic_energy": "O 100%", "motion": "stretches Sb–O"}, {"frequency_cm-1": 741, "symmetry": "Eg", "relative_intensity": null, "raman_active": true, "kinetic_energy": "O 100%", "motion": "stretches Sb–O"}]}, "ground_state": {"method": "r²SCAN", "program": "dft", "energy_above_hull_meV_per_atom": 0, "magnetic_order": "none"}, "notes_on_the_results": {"notes": ["The Born charges, as means over directions and each element's atoms, are 2.51 for Ca, 4.08 for La, 4.88 for Sb and −2.28 for O. A line's dipole needn't follow from the mean Born charges, since their principal values run from −3.19 to −1.57 for O."]}, "run_times": {"this_property": ["r²SCAN DFPT Γ-point phonons, permittivity and Born charges with their ground state (22 atoms, 3×3×3 k-mesh, further k-points of its own for the field's response): 44 s on 16 vCPUs (AMD EPYC)."]}}